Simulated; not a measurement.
{"formula": "La6RhGe2S14", "space_group": "P1", "property": "surface energy and band edges", "of": {"face": "(1 0 0)", "terminations": ["S (out of 4 S), with 3 La at 1.26 Å beneath it as cut", "Ge, with 3 S (out of 4 S) at 0.86 Å and La3S3 at 2.48 Å beneath it as cut"]}, "method": {"name": "r²SCAN on a slab", "program": "dft"}, "notes": ["The cut isn't flat, but goes round some atoms.", "The cut breaks 9.7 La–S (3.04 to 3.34 Å) and 2.2 Ge–S (2.18 Å) bonds per nm², for the two new faces together.", "The slab's two sides differ, so its energy and stress are their means, and any pair of numbers is in the order of the terminations.", "The slab is bare and stoichiometric. A learned potential (PET-OMat) chose its cut.", "The remaining notes are on the crystal's structure and ground state.", "r²SCAN can choose the wrong magnetic order, or give one to a crystal that really has none."], "caution": "Some of these results are doubtful; see the notes after them.", "values": {"mean_surface_energy_J_per_m2": null, "ionisation_energy_eV": null, "electron_affinity_eV": null}, "structure": {"cell": {"a": 5.864, "b": 10.227, "c": 10.358, "alpha": 119.18, "beta": 90.44, "gamma": 90}, "sites": [["La", "1a", 0, 0, 0], ["La", "1a", 0.0005, 0.5823, 0.4877], ["La", "1a", 0.4948, 0.4638, 0.7231], ["La", "1a", 0.4973, 0.3524, 0.1325], ["La", "1a", 0.4992, 0.8772, 0.2357], ["La", "1a", 0.9972, 0.1073, 0.5872], ["Rh", "1a", 0.2654, 0.2303, 0.361], ["Ge", "1a", 0.413, 0.8996, 0.6937], ["Ge", "1a", 0.918, 0.5608, 0.0293], ["S", "1a", 0.0169, 0.3973, 0.621], ["S", "1a", 0.0376, 0.3129, 0.213], ["S", "1a", 0.0383, 0.9987, 0.2749], ["S", "1a", 0.2651, 0.8169, 0.469], ["S", "1a", 0.2657, 0.7519, 0.7735], ["S", "1a", 0.2665, 0.126, 0.8346], ["S", "1a", 0.2896, 0.5652, 0.0322], ["S", "1a", 0.4847, 0.4632, 0.4435], ["S", "1a", 0.4872, 0.1518, 0.5143], ["S", "1a", 0.5079, 0.0624, 0.1033], ["S", "1a", 0.7688, 0.7123, 0.9543], ["S", "1a", 0.7701, 0.3339, 0.8863], ["S", "1a", 0.7725, 0.6408, 0.2538], ["S", "1a", 0.7848, 0.8958, 0.6902]], "relaxed_in": "r²SCAN", "starting_structure": "a guess, made by putting other elements into another crystal's structure, and relaxing or resizing it with learned potentials", "slab": {"atoms": 69, "thickness_A": 17.6, "surface_cell": {"a": 10.23, "b": 10.36, "gamma": 119.2}}}, "ground_state": {"method": "r²SCAN", "program": "dft", "energy_above_hull_meV_per_atom": 1, "magnetic_order": "ferromagnetic", "kind_of_order_is_decided_in_this_method": false}, "notes_on_the_results": {"notes": ["As cut, the slab has an electric field inside, from a polar cut or from charge that passes between its sides, and it wasn't relaxed. Another termination of this face needn't have one. Such a field tilts a slab's levels, and makes its energy depend on its thickness. So its figures are unreliable, and none is given as a value.", "The remaining notes are on the crystal's structure and ground state.", "The crystal's relaxation began in space group P3 with 23 atoms in the primitive cell, and didn't keep that symmetry.", "The magnetic order is undecided, since the lowest states are too close to rank with confidence.", "Without a U, the gap in r²SCAN of a compound with moments on an open d shell can be several times too narrow.", "The ground state leaves out spin–orbit coupling, which is strong on Rh, and can change or remove the moments, and with them the order and any gap."], "on_the_method": {"known_error": "None applies, since it gives no value."}}, "run_times": {"this_property": ["The learned potential PET-OMat, first guess at the structure, which DFT may not use (23 atoms): 11 s on 4 vCPUs (AMD EPYC).", "The learned potential PET-OMat, screening and relaxations of candidate slabs, 3 runs (at most 96 atoms): from 2.0 min (1 face) to 6.1 min (12 faces) on 16 vCPUs (AMD EPYC), summing to 11 min.", "r²SCAN single point, 23 runs: from 29 s (23 atoms, 60 k-points, spin-polarised) to 21 min (69 atoms, 36 k-points, spin-polarised, cell with vacuum) on 16 vCPUs, summing to 2.2 h.", "r²SCAN single point, 6 runs (spin-polarised): from 3.2 min (46 atoms, 240 k-points) to 34 min (138 atoms, 30 k-points, cell with vacuum) on 32 vCPUs, summing to 1.7 h.", "r²SCAN relaxation in a fixed cell, 6 runs (spin-polarised, cell with vacuum): from 3.5 min (46 atoms, 12 k-points, 6 steps) to 13 min (92 atoms, 6 k-points, 8 steps) on 16 vCPUs (Intel Xeon), summing to 47 min.", "r²SCAN relaxation in a fixed cell (138 atoms, 6 k-points, spin-polarised, cell with vacuum, 9 steps): 6.5 min on 32 vCPUs (AMD EPYC).", "r²SCAN single point with band energies, 5 runs (spin-polarised): from 28 s (23 atoms, 12 k-points, bands at 1 k-point) to 24 min (138 atoms, 6 k-points, bands at 14 k-points, cell with vacuum) on 16 vCPUs, summing to 38 min.", "HSE06 single point with band energies (23 atoms, 12 k-points, bands at 2 k-points, spin-polarised): 78 s on 16 vCPUs (Intel Xeon).", "HSE06 single point, 3 runs (cell with vacuum): from 6.9 min to 8.5 min (both of those: 46 atoms, 6 k-points, spin-polarised) on 16 vCPUs (Intel Xeon), summing to 23 min.", "Together these used 124 vCPU-hours.", "These runs were for 6 cuts of its faces together."]}}